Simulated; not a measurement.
{"material": "Fd-3m La₂Zr₂O₇(110) on F-43m ZnSe(110)", "family": "junctions of semiconductors and insulators", "design": {"substrate": "ZnSe", "film": "La2Zr2O7", "fit": 1}, "method": "One abrupt interface between two stoichiometric slabs in vacuum, at 0 K, with the film strained to the substrate. Indices are on the axes of each space group's standard setting. Each crystal was relaxed beforehand in r²SCAN+rVV10 in VASP. The learned potential PET-MAD ranked its faces and endings, and with D3 chose the arrangement, and but for magnetic metals and some other magnets set the film's thinning and inner displacements and each slab's far face, which DFT holds as they are. r²SCAN+rVV10 in our DFT code (PAW, 480 eV, dipole correction) relaxed up to 6 Å on each side of the interface, and the same atoms of each slab alone, for up to three pairs of endings. The values are those of the pair with the highest work of separation less the cost of its two cuts, which is the potential's less what the bare slabs gain in DFT. Band edges are those of the unstrained bulk crystals in HSE06, plus any spin–orbit shift from r²SCAN in VASP, lined up by the atoms' potentials in each slab's middle, and followed to the interface along any field there.", "check_against_measurements": {"summary": "The valence offsets were compared with published measurements on 103 pairs, whatever face was measured, and the conduction offsets on 40, many of them derived from measured gaps. They were 0.91 and 0.93 eV off (root mean square). Half of the valence offsets were within 0.38 eV, but 19 missed by over 1 eV, and the worst by 3.9 eV. Sorted afterwards, those with a face that is said to be made neutral by a partly filled plane, or with a warning of a field, did no better than predicting no change, and those with a gap of over 6 eV were about 1.2 eV off. The work and the dipole are unchecked. About a fifth of the library was added after this comparison: most of its magnets, ordered alloys and semimetals, every crystal of over 24 atoms, and those with Pr, Nd or a noble gas.", "properties": {"valence offset": {"bar": "missed, with a mean error in a change of 0.92 eV, against a bar of 0.35 and 1.76 for predicting no change", "least_change_taken_as_resolved": "0.95 eV"}, "conduction offset": {"bar": "missed, with a mean error in a change of 0.70 eV, against a bar of 0.35 and 1.42 for predicting no change", "least_change_taken_as_resolved": "0.95 eV"}}}, "known_limit": "Our DFT code often warns that a k-mesh, which is shifted off Γ, lacks the crystal's symmetry. For 107 bulk crystals with that warning, the HSE06 gaps were within 0.1 eV of VASP's. Its effect on the slabs is untested.", "warnings": ["Nothing tests how far the two crystals would react in time, or whether this interface could be grown. Other faces, endings or oxygen contents can give very different values."], "caution": "Some of these results are doubtful; see the notes after them.", "substrate": {"formula": "ZnSe", "space_group": "F-43m", "lattice_lengths_A": [5.645, 5.645, 5.645], "face": "(110)", "cells_in_the_ending": 1, "outer_planes_before_relaxing": "ZnSe, ZnSe at 2.0 Å", "on_the_relaxed_bare_face": "each element's outermost atom lies at a depth of 0.0 Å for Se and 0.6 Å for Zn", "hse06_gap_eV": 2.34, "r2scan_rvv10_gap_without_spin_orbit_coupling_eV": 1.87, "spin_orbit_coupling_included": true, "bare_ionisation_energy_eV": 6.18, "bare_electron_affinity_eV": 3.84}, "film": {"formula": "La2Zr2O7", "space_group": "Fd-3m", "lattice_lengths_A": [10.784, 10.784, 10.784], "face": "(110)", "cells_in_the_ending": 1, "outer_planes_before_relaxing": "O₂, LaZr at 0.3 Å, O₂ at 0.7 Å, La₂Zr₂O₆ at 2.2 Å (the cut goes through a plane of O₄, and leaves it partly filled, with O₂)", "on_the_relaxed_bare_face": "each element's outermost atom lies at a depth of 0.0 Å for O, 0.3 Å for La and 0.3 Å for Zr", "note": "The lattice lengths are the unstrained crystal's, and the bare levels the strained film's.", "hse06_gap_eV": 5.55, "r2scan_rvv10_gap_without_spin_orbit_coupling_eV": 4.49, "spin_orbit_coupling_included": true, "bare_ionisation_energy_eV": 6.63, "bare_electron_affinity_eV": 1.09}, "fit": "1 cell of La₂Zr₂O₇(110) on 4 of ZnSe(110), with [1-10] along [1-10], in 90.1 Å² and 190 atoms; the film is strained by +4.7% and +4.7% in the plane and −2.6% along its normal", "values": {"valence_offset_eV": -1.95, "conduction_offset_eV": 1.25, "work_of_separation_J_per_m2": 0.7, "shortest_distance_across_A": 1.95, "interface_dipole_eV": -1.5, "alignment": "straddling (type I), with the lower conduction edge in ZnSe and the higher valence edge in ZnSe"}, "standard_errors": {}, "definitions": {"valence_offset_eV": "The film's valence edge less the substrate's.", "conduction_offset_eV": "The film's conduction edge less the substrate's.", "work_of_separation_J_per_m2": "The energy to part the interface into two relaxed slabs, with the film still strained.", "shortest_distance_across_A": "The shortest distance between an atom of the substrate and one of the film.", "interface_dipole_eV": "How far joining raises the film's levels against the substrate's, from where a common vacuum level puts them."}, "search": ["the learned potential PET-MAD, with D3's dispersion, relaxed 32 placings, and has a work of separation of 0.69 J/m² for this one", "ZnSe ends, before relaxing and in one cell of its face, in ZnSe, ZnSe at 2.0 Å", "La₂Zr₂O₇ ends, before relaxing and in one cell of its face, in O₂, LaZr at 0.3 Å, O₂ at 0.7 Å, La₂Zr₂O₆ at 2.2 Å (the cut goes through a plane of O₄, and leaves it partly filled, with O₂)"], "other_endings": [], "bonding": "shortest distance across 1.95 Å (O–Zn, the film's atom first); contacts within 1.17 times their covalent radii and 0.7 Å of both atoms' shortest: O–Zn 2.2 per nm² at 1.95–1.96 Å, La–Se 1.1 per nm² at 3.07 Å, Zr–Se 1.1 per nm² at 3.08 Å", "structure": {"cell_A": [[7.983, 0.0, 0.0], [0.0, 11.289, 0.0], [0.0, 0.0, 53.76]], "symbols": "Zn Se Zn Se Zn Se Zn Se Zn Se Zn Se Zn Se Zn Se Zn Se Zn Se Zn Se Zn Se Zn Se Zn Se Zn Se Zn Se Zn Se Zn Se Zn Se Zn Se Zn Se Zn Se Zn Se Zn Se Zn Se Zn Se Zn Se Zn Se Zn Se Zn Se Zn Se Zn Se Zn Se Zn Se Zn Se Zn Se Zn Se Zn Se Zn Se Zn Se O O La Zr O O La La Zr Zr O O O O O O O O O O La La Zr Zr O O O O La La Zr Zr O O O O O O O O O O La La Zr Zr O O O O La La Zr Zr O O O O O O O O O O La La Zr Zr O O O O La La Zr Zr O O O O O O O O O O La La Zr Zr O O O O La La Zr Zr O O O O O O O O La Zr O O", "substrate_atoms": 80, "positions_from_the_learned_potential_A": [[1.99, 3.24, 8.06], [3.99, 4.36, 7.43], [0.0, 11.28, 9.49], [2.0, 1.41, 9.6], [2.0, 2.83, 11.59], [0.0, 4.25, 11.55], [0.0, 0.0, 13.56], [2.0, 1.41, 13.56], [2.0, 2.82, 15.56], [0.0, 4.23, 15.56], [0.0, 0.0, 17.56], [2.0, 1.41, 17.56], [2.0, 2.82, 19.55], [0.0, 4.23, 19.55], [0.02, 11.28, 21.55], [2.0, 1.42, 21.58], [1.99, 2.64, 23.73], [0.02, 4.13, 23.43], [7.85, 0.23, 25.6], [1.98, 1.48, 25.85], [1.99, 8.88, 8.06], [3.99, 10.0, 7.43], [0.0, 5.63, 9.49], [2.0, 7.05, 9.6], [2.0, 8.48, 11.59], [0.0, 9.9, 11.55], [0.0, 5.64, 13.56], [2.0, 7.06, 13.56], [2.0, 8.47, 15.56], [0.0, 9.88, 15.56], [0.0, 5.64, 17.56], [2.0, 7.06, 17.56], [2.0, 8.47, 19.55], [0.0, 9.88, 19.55], [0.02, 5.66, 21.51], [2.0, 7.1, 21.56], [2.0, 8.58, 23.52], [7.98, 9.97, 23.62], [7.94, 5.94, 24.9], [2.02, 6.98, 25.47], [5.98, 3.24, 8.06], [7.98, 4.36, 7.43], [3.99, 11.28, 9.49], [5.99, 1.41, 9.6], [5.99, 2.83, 11.59], [3.99, 4.25, 11.55], [3.99, 0.0, 13.56], [5.99, 1.41, 13.56], [5.99, 2.82, 15.56], [3.99, 4.23, 15.56], [3.99, 0.0, 17.56], [5.99, 1.41, 17.56], [5.99, 2.82, 19.55], [3.99, 4.23, 19.55], [3.98, 11.28, 21.56], [5.99, 1.39, 21.54], [5.99, 2.73, 23.58], [3.97, 4.12, 23.43], [4.08, 0.24, 25.61], [5.98, 1.75, 25.74], [5.98, 8.88, 8.06], [7.98, 10.0, 7.43], [3.99, 5.63, 9.49], [5.99, 7.05, 9.6], [5.99, 8.48, 11.59], [3.99, 9.9, 11.55], [3.99, 5.64, 13.56], [5.99, 7.06, 13.56], [5.99, 8.47, 15.56], [3.99, 9.88, 15.56], [3.99, 5.64, 17.56], [5.99, 7.06, 17.56], [5.99, 8.47, 19.55], [3.99, 9.88, 19.55], [3.97, 5.65, 21.51], [5.98, 7.06, 21.54], [5.99, 8.58, 23.46], [4.0, 9.97, 23.63], [4.07, 5.93, 24.9], [6.0, 7.15, 25.46], [4.15, 10.52, 46.29], [7.49, 10.75, 46.33], [2.34, 9.13, 46.06], [5.99, 9.5, 45.99], [7.38, 7.93, 45.73], [4.33, 7.89, 45.76], [7.91, 0.77, 44.36], [3.91, 0.87, 44.26], [7.86, 6.75, 44.18], [4.05, 6.68, 44.14], [1.99, 10.53, 44.31], [5.95, 2.02, 44.15], [5.96, 5.88, 44.1], [1.97, 7.38, 44.36], [5.95, 10.22, 44.19], [1.96, 2.37, 44.31], [7.63, 7.98, 42.66], [0.37, 5.04, 43.0], [3.52, 5.03, 42.99], [4.29, 7.96, 42.66], [6.03, 3.72, 42.67], [1.9, 9.41, 42.35], [5.93, 9.44, 42.32], [1.94, 3.54, 42.62], [4.31, 10.7, 42.08], [3.53, 2.22, 42.09], [0.34, 2.27, 42.08], [7.59, 10.69, 42.09], [3.95, 6.48, 40.57], [7.94, 6.49, 40.58], [3.95, 0.84, 40.57], [7.94, 0.84, 40.58], [5.95, 5.11, 40.57], [1.95, 7.86, 40.57], [1.95, 11.25, 40.57], [5.95, 1.72, 40.58], [1.96, 4.56, 40.57], [5.94, 8.41, 40.57], [3.58, 2.26, 39.04], [4.32, 10.72, 39.04], [7.57, 10.71, 39.04], [0.32, 2.26, 39.04], [1.95, 9.31, 38.72], [5.95, 3.66, 38.72], [1.95, 3.66, 38.72], [5.95, 9.31, 38.72], [0.32, 5.07, 38.4], [7.57, 7.9, 38.4], [4.32, 7.9, 38.4], [3.58, 5.06, 38.4], [7.94, 0.84, 36.86], [3.95, 0.84, 36.86], [7.94, 6.48, 36.86], [3.95, 6.49, 36.86], [1.96, 10.76, 36.86], [5.95, 2.21, 36.86], [5.95, 5.61, 36.86], [1.95, 7.36, 36.87], [5.95, 10.2, 36.86], [1.95, 2.76, 36.86], [7.57, 7.9, 35.33], [0.33, 5.07, 35.33], [3.58, 5.07, 35.33], [4.31, 7.9, 35.33], [5.95, 3.66, 35.01], [1.95, 9.31, 35.01], [5.94, 9.31, 35.01], [1.96, 3.66, 35.01], [4.32, 10.71, 34.69], [3.58, 2.26, 34.69], [0.33, 2.26, 34.69], [7.57, 10.71, 34.69], [3.95, 6.48, 33.15], [7.94, 6.49, 33.15], [3.95, 0.84, 33.15], [7.94, 0.84, 33.15], [5.95, 5.11, 33.15], [1.95, 7.86, 33.15], [1.95, 11.25, 33.15], [5.95, 1.72, 33.16], [1.96, 4.56, 33.15], [5.94, 8.41, 33.15], [3.58, 2.26, 31.65], [4.32, 10.73, 31.6], [7.57, 10.72, 31.62], [0.36, 2.21, 31.62], [1.96, 9.4, 31.35], [5.86, 3.69, 31.1], [1.97, 3.55, 31.16], [5.95, 9.46, 31.39], [0.39, 5.02, 30.79], [7.63, 7.96, 31.12], [4.25, 7.98, 31.12], [3.54, 5.02, 30.79], [0.04, 0.95, 29.44], [3.94, 0.84, 29.34], [7.84, 6.67, 29.65], [4.01, 6.72, 29.63], [1.93, 10.63, 29.41], [5.94, 2.0, 29.61], [5.93, 5.88, 29.68], [1.95, 7.41, 29.47], [5.97, 10.11, 29.46], [1.96, 2.39, 29.46], [7.57, 7.91, 28.1], [4.4, 7.9, 28.09], [1.72, 9.08, 27.66], [5.91, 9.29, 27.68], [4.31, 10.52, 27.27], [7.68, 10.4, 27.2]], "relaxed_positions_A": [[1.99, 3.24, 8.06], [3.99, 4.36, 7.43], [0.0, 11.28, 9.49], [2.0, 1.41, 9.6], [2.0, 2.83, 11.59], [0.0, 4.25, 11.55], [0.0, 0.0, 13.56], [2.0, 1.41, 13.56], [2.0, 2.82, 15.56], [0.0, 4.23, 15.56], [0.0, 0.0, 17.56], [2.0, 1.41, 17.56], [2.0, 2.82, 19.55], [0.0, 4.23, 19.55], [0.02, 11.28, 21.56], [2.0, 1.42, 21.57], [2.0, 2.66, 23.72], [0.02, 4.14, 23.43], [7.87, 0.25, 25.64], [1.99, 1.51, 25.82], [1.99, 8.88, 8.06], [3.99, 10.0, 7.43], [0.0, 5.63, 9.49], [2.0, 7.05, 9.6], [2.0, 8.48, 11.59], [0.0, 9.9, 11.55], [0.0, 5.64, 13.56], [2.0, 7.06, 13.56], [2.0, 8.47, 15.56], [0.0, 9.88, 15.56], [0.0, 5.64, 17.56], [2.0, 7.06, 17.56], [2.0, 8.47, 19.55], [0.0, 9.88, 19.55], [0.02, 5.66, 21.51], [2.0, 7.1, 21.56], [2.01, 8.58, 23.53], [7.99, 9.97, 23.63], [7.94, 5.96, 24.89], [2.02, 6.98, 25.47], [5.98, 3.24, 8.06], [7.98, 4.36, 7.43], [3.99, 11.28, 9.49], [5.99, 1.41, 9.6], [5.99, 2.83, 11.59], [3.99, 4.25, 11.55], [3.99, 0.0, 13.56], [5.99, 1.41, 13.56], [5.99, 2.82, 15.56], [3.99, 4.23, 15.56], [3.99, 0.0, 17.56], [5.99, 1.41, 17.56], [5.99, 2.82, 19.55], [3.99, 4.23, 19.55], [3.98, 11.28, 21.57], [5.99, 1.39, 21.54], [5.99, 2.73, 23.58], [3.98, 4.13, 23.43], [4.08, 0.25, 25.64], [5.98, 1.74, 25.73], [5.98, 8.88, 8.06], [7.98, 10.0, 7.43], [3.99, 5.63, 9.49], [5.99, 7.05, 9.6], [5.99, 8.48, 11.59], [3.99, 9.9, 11.55], [3.99, 5.64, 13.56], [5.99, 7.06, 13.56], [5.99, 8.47, 15.56], [3.99, 9.88, 15.56], [3.99, 5.64, 17.56], [5.99, 7.06, 17.56], [5.99, 8.47, 19.55], [3.99, 9.88, 19.55], [3.98, 5.66, 21.51], [5.99, 7.06, 21.54], [6.0, 8.58, 23.47], [4.0, 9.97, 23.64], [4.08, 5.95, 24.89], [6.01, 7.16, 25.49], [4.15, 10.51, 46.3], [7.48, 10.75, 46.34], [2.34, 9.12, 46.07], [5.98, 9.5, 46.0], [7.37, 7.92, 45.74], [4.32, 7.88, 45.77], [7.91, 0.77, 44.37], [3.9, 0.87, 44.27], [7.86, 6.74, 44.19], [4.05, 6.67, 44.15], [1.99, 10.53, 44.32], [5.94, 2.02, 44.16], [5.95, 5.87, 44.11], [1.96, 7.38, 44.37], [5.95, 10.22, 44.2], [1.96, 2.36, 44.32], [7.62, 7.97, 42.67], [0.36, 5.03, 43.01], [3.52, 5.02, 43.0], [4.29, 7.95, 42.67], [6.02, 3.71, 42.68], [1.89, 9.41, 42.36], [5.92, 9.43, 42.33], [1.93, 3.54, 42.62], [4.31, 10.7, 42.09], [3.53, 2.21, 42.1], [0.33, 2.26, 42.09], [7.58, 10.69, 42.1], [3.94, 6.48, 40.58], [7.94, 6.48, 40.58], [3.94, 0.84, 40.58], [7.94, 0.84, 40.58], [5.94, 5.11, 40.58], [1.95, 7.85, 40.58], [1.95, 11.25, 40.58], [5.94, 1.71, 40.59], [1.95, 4.56, 40.58], [5.94, 8.4, 40.58], [3.58, 2.25, 39.05], [4.32, 10.71, 39.05], [7.57, 10.71, 39.05], [0.32, 2.25, 39.05], [1.95, 9.3, 38.73], [5.94, 3.66, 38.73], [1.95, 3.66, 38.73], [5.94, 9.3, 38.73], [0.32, 5.06, 38.41], [7.57, 7.9, 38.41], [4.31, 7.9, 38.41], [3.58, 5.06, 38.41], [7.94, 0.83, 36.87], [3.94, 0.84, 36.87], [7.94, 6.48, 36.87], [3.94, 6.48, 36.87], [1.95, 10.75, 36.87], [5.94, 2.21, 36.87], [5.94, 5.6, 36.87], [1.95, 7.36, 36.88], [5.94, 10.2, 36.87], [1.95, 2.76, 36.87], [7.57, 7.9, 35.34], [0.32, 5.07, 35.34], [3.58, 5.06, 35.34], [4.31, 7.9, 35.34], [5.94, 3.66, 35.02], [1.95, 9.3, 35.02], [5.94, 9.3, 35.02], [1.95, 3.66, 35.02], [4.31, 10.71, 34.7], [3.58, 2.25, 34.7], [0.32, 2.25, 34.7], [7.57, 10.7, 34.69], [3.94, 6.48, 33.16], [7.94, 6.48, 33.16], [3.94, 0.84, 33.16], [7.94, 0.84, 33.16], [5.94, 5.11, 33.16], [1.95, 7.85, 33.16], [1.95, 11.25, 33.16], [5.94, 1.71, 33.17], [1.95, 4.56, 33.16], [5.94, 8.4, 33.16], [3.6, 2.26, 31.65], [4.32, 10.73, 31.61], [7.55, 10.73, 31.62], [0.33, 2.23, 31.64], [1.97, 9.39, 31.36], [5.84, 3.67, 31.13], [1.95, 3.56, 31.17], [5.94, 9.44, 31.39], [0.41, 5.03, 30.79], [7.63, 7.97, 31.13], [4.24, 7.98, 31.12], [3.53, 5.01, 30.8], [0.0, 0.92, 29.48], [3.9, 0.85, 29.4], [7.84, 6.68, 29.66], [4.01, 6.71, 29.64], [1.92, 10.62, 29.43], [5.92, 1.99, 29.62], [5.93, 5.89, 29.73], [1.94, 7.42, 29.48], [5.96, 10.13, 29.47], [1.96, 2.36, 29.49], [7.56, 7.93, 28.11], [4.43, 7.9, 28.1], [1.73, 9.1, 27.68], [5.9, 9.3, 27.69], [4.26, 10.52, 27.29], [7.69, 10.44, 27.25]], "largest_force_eV_per_A": 0.069}, "notes_on_the_results": {"warnings": ["In the slab of La₂Zr₂O₇, the elements' potentials have shifted from the bulk's by amounts that differ by 0.61 eV, and their mean places its edges.", "La₂Zr₂O₇'s bare levels, and so the dipole, are those of its partly filled plane, and may be far from a real surface's. So may the line-up, where the crystals hardly bond."]}, "run_times": ["structure search with the learned potential PET-MAD and D3 (190 atoms): 429 s on 16 vCPUs (AMD EPYC).", "r²SCAN+rVV10 potentials and edges of a bulk crystal in our DFT code, 2 runs (2 to 22 atoms): 5 to 9 s each on 16 vCPUs (AMD EPYC, Intel Xeon).", "HSE06 band edges of a bulk crystal in our DFT code (2 atoms): 6 s on 16 vCPUs (AMD EPYC).", "HSE06 band edges of a bulk crystal in our DFT code (22 atoms): 13 s on 60 vCPUs (AMD EPYC).", "r²SCAN+rVV10 relaxation of a slab in our DFT code, 3 runs (80 to 190 atoms): 51 to 484 s each on 16 vCPUs (AMD EPYC).", "r²SCAN+rVV10 single point of a slab in our DFT code, 3 runs (80 to 190 atoms): 83 to 399 s each on 16 vCPUs (AMD EPYC)."]}